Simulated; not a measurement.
{"series": "Reactions of Ru(C2H5)Cp(CO)2, by its Ru–C2H5, at models of a dielectric's sites", "what_changes": "the site", "about": "These values are gathered from the members' own records, and the series may have further members that aren't given here. A pair of members is compared in the methods that have both. The methods disagree on it if two put it in opposite orders, each by more than any stated margin, and it's otherwise too close to tell if one is within that margin. Signs are counted likewise. A percentage is null where the mean size is within the margin. Agreement between methods doesn't show that they're right.", "quantities": [{"quantity": "the reaction's enthalpy at 298 K, in kJ/mol", "methods_and_checks": ["Single points in def2-TZVPD in PySCF, on ωB97X-D3(BJ) structures (or in a few cases ωB97X-V's) that the learned potential OrbMol-v2 proposed, with harmonic thermal terms. Each is one reaction of free molecules in the gas, which was listed by rule, and the pair may react faster in another way. Against measurements on small molecules, ωB97M-V missed three of our five marks. Its reaction enthalpies are off by 7 kJ/mol on average (8%) in 27 cases with no transition metal, which passed, and by 20 (24%) in 14 with one, which missed. Its 16 rates of abstraction are off threefold on average, which passed. Its 12 other rates are off twentyfold, and their changes between like cases by 106%, which missed. The worst are its only two of transition metals: Ti(NMe2)4 with NH3 is ten million times too slow, for no known reason, and Fe(CO)4 with H2, which changes spin, 20,000 times too fast. Its 20 activation energies are off by 7 kJ/mol (42%), which missed. In that order CCSD(T), which lacks that Ti case, is off by 6%, 16%, elevenfold, eightfold and 21%. Four more cases have no calculated rate. Nearly all the rates are of silanes and germanes, and none is of Mo, W, Ru, Rh or Ir, nor of an exchange between centres, a silylation, an addition to an oxo or a transfer of O. The second reactant is a small molecule that stands for one site of a surface, and its other groups only cap the bonds that would go on into the solid. It's free in the gas, so it lacks the solid's stiffness, crowding and neighbouring sites, and a cap that bends round and binds can set a value or a trend. Each molecule is taken as a monomer, though some dimerise, as many of Al's do. No site's model was checked against a measurement on a surface. So a small difference between two sites may be chance."], "members": [{"member": "a carbosilane ring of two Si (a low-k SiOCH, as cyclo[CH2SiH2CH2SiH2]), at its Si–C: Ru(C2H5)Cp(CO)2 + cyclo[CH2SiH2CH2SiH2] → Ru(CH2SiH2CH2SiH2CH2CH3)Cp(CO)2 (Cp is cyclopentadienyl, C5H5)", "note": "Its own record has doubts.", "ωB97M-V": -88.9, "PW6B95-D3(BJ)": -83.5, "PBE0-D3(BJ)": -87.9, "r²SCAN-D4": -83.6}, {"member": "a chloride (silica, as SiCl(OSiH3)3), at its Si–Cl: Ru(C2H5)Cp(CO)2 + SiCl(OSiH3)3 → RuCpCl(CO)2 + Si(OSiH3)3(CH2CH3) (Cp is cyclopentadienyl, C5H5)", "ωB97M-V": -5.6, "PW6B95-D3(BJ)": -4.4, "PBE0-D3(BJ)": 0.0, "r²SCAN-D4": 8.4}, {"member": "a fluoride (silica, as SiF(OSiH3)3), at its Si–F: Ru(C2H5)Cp(CO)2 + SiF(OSiH3)3 → RuCpF(CO)2 + Si(OSiH3)3(CH2CH3) (Cp is cyclopentadienyl, C5H5)", "note": "Its own record has doubts.", "ωB97M-V": 129.7, "PW6B95-D3(BJ)": 131.7, "PBE0-D3(BJ)": 134.7, "r²SCAN-D4": 135.5}, {"member": "a geminal silanol (silica, as Si(OH)2(OSiH3)2), at its H–OSi(OH)(OSiH3)2: Ru(C2H5)Cp(CO)2 + Si(OH)2(OSiH3)2 → Ru(OSi(OH)(OSiH3)2)Cp(CO)2 + C2H6 (Cp is cyclopentadienyl, C5H5)", "ωB97M-V": -31.2, "PW6B95-D3(BJ)": -30.6, "PBE0-D3(BJ)": -18.3, "r²SCAN-D4": -22.8}, {"member": "a hydride (silica, as SiH(OSiH3)3), at its H–Si(OSiH3)3: Ru(C2H5)Cp(CO)2 + SiH(OSiH3)3 → Ru(Si(OSiH3)3)Cp(CO)2 + C2H6 (Cp is cyclopentadienyl, C5H5)", "note": "Its own record has doubts.", "ωB97M-V": -145.1, "PW6B95-D3(BJ)": -144.6, "PBE0-D3(BJ)": -148.1, "r²SCAN-D4": -137.9}, {"member": "a hydride (silica, as SiH(OSiH3)3), at its Si–H: Ru(C2H5)Cp(CO)2 + SiH(OSiH3)3 → RuHCp(CO)2 + Si(OSiH3)3(CH2CH3) (Cp is cyclopentadienyl, C5H5)", "note": "Its own record has doubts.", "ωB97M-V": -82.6, "PW6B95-D3(BJ)": -77.1, "PBE0-D3(BJ)": -82.3, "r²SCAN-D4": -79.1}, {"member": "a hydride on nitride (silicon nitride, as SiH(NH2)3), at its Si–H: Ru(C2H5)Cp(CO)2 + SiH(NH2)3 → RuHCp(CO)2 + Si(NH2)3(CH2CH3) (Cp is cyclopentadienyl, C5H5)", "note": "Its own record has doubts.", "ωB97M-V": -71.4, "PW6B95-D3(BJ)": -65.4, "PBE0-D3(BJ)": -70.5, "r²SCAN-D4": -67.1}, {"member": "a lone silanol (silica, as Si(OH)(OSiH3)3), at its H–OSi(OSiH3)3: Ru(C2H5)Cp(CO)2 + Si(OH)(OSiH3)3 → Ru(OSi(OSiH3)3)Cp(CO)2 + C2H6 (Cp is cyclopentadienyl, C5H5)", "note": "Its own record has doubts.", "ωB97M-V": -32.1, "PW6B95-D3(BJ)": -33.4, "PBE0-D3(BJ)": -19.0, "r²SCAN-D4": -20.0}, {"member": "a lone silanol (silica, as Si(OH)(OSiH3)3), at its Si–OH: Ru(C2H5)Cp(CO)2 + Si(OH)(OSiH3)3 → RuCp(OH)(CO)2 + Si(OSiH3)3(CH2CH3) (Cp is cyclopentadienyl, C5H5)", "ωB97M-V": 130.2, "PW6B95-D3(BJ)": 127.8, "PBE0-D3(BJ)": 129.2, "r²SCAN-D4": 127.9}, {"member": "a lone silanol, in its smallest model (silica, as SiH3OH), at its H–OSiH3: Ru(C2H5)Cp(CO)2 + SiH3OH → Ru(OSiH3)Cp(CO)2 + C2H6 (Cp is cyclopentadienyl, C5H5)", "ωB97M-V": -10.2, "PW6B95-D3(BJ)": -11.2, "PBE0-D3(BJ)": -0.1, "r²SCAN-D4": -6.6}, {"member": "a methyl (a low-k SiOCH, as Si(CH3)(OSiH3)3), at its Si–CH3: Ru(C2H5)Cp(CO)2 + Si(CH3)(OSiH3)3 → Ru(CH3)Cp(CO)2 + Si(OSiH3)3(CH2CH3) (Cp is cyclopentadienyl, C5H5)", "note": "Its own record has doubts.", "ωB97M-V": 6.3, "PW6B95-D3(BJ)": 7.5, "PBE0-D3(BJ)": 6.1, "r²SCAN-D4": 8.3}, {"member": "a pair of neighbouring silanols (silica, as HOSiH2OSiH2OH), at its H–OSiH2OSiH2OH: Ru(C2H5)Cp(CO)2 + HOSiH2OSiH2OH → Ru(OSiH2OSiH2OH)Cp(CO)2 + C2H6 (Cp is cyclopentadienyl, C5H5)", "note": "Its own record has doubts.", "ωB97M-V": -32.3, "PW6B95-D3(BJ)": -34.8, "PBE0-D3(BJ)": -21.0, "r²SCAN-D4": -27.4}, {"member": "a phenolic hydroxyl (an oxidised carbon mask, or a resist, as C6H5OH), at its H–OC6H5: Ru(C2H5)Cp(CO)2 + C6H5OH → Ru(OC6H5)Cp(CO)2 + C2H6 (Cp is cyclopentadienyl, C5H5)", "ωB97M-V": -13.9, "PW6B95-D3(BJ)": -15.8, "PBE0-D3(BJ)": -5.7, "r²SCAN-D4": -14.3}, {"member": "a silanol beside a fluoride (silica, as SiF(OH)(OSiH3)2), at its H–OSiF(OSiH3)2: Ru(C2H5)Cp(CO)2 + SiF(OH)(OSiH3)2 → Ru(OSiF(OSiH3)2)Cp(CO)2 + C2H6 (Cp is cyclopentadienyl, C5H5)", "note": "Its own record has doubts.", "ωB97M-V": -36.8, "PW6B95-D3(BJ)": -36.8, "PBE0-D3(BJ)": -22.8, "r²SCAN-D4": -28.1}, {"member": "a silanol beside a methyl (a low-k SiOCH, as Si(OH)(CH3)(OSiH3)2), at its H–OSi(CH3)(OSiH3)2: Ru(C2H5)Cp(CO)2 + Si(OH)(CH3)(OSiH3)2 → Ru(OSi(CH3)(OSiH3)2)Cp(CO)2 + C2H6 (Cp is cyclopentadienyl, C5H5)", "note": "Its own record has doubts.", "ωB97M-V": -27.4, "PW6B95-D3(BJ)": -30.4, "PBE0-D3(BJ)": -15.9, "r²SCAN-D4": -21.8}, {"member": "a silanol on nitride (silicon nitride, as Si(OH)(NH2)3), at its H–OSi(NH2)3: Ru(C2H5)Cp(CO)2 + Si(OH)(NH2)3 → Ru(OSi(NH2)3)Cp(CO)2 + C2H6 (Cp is cyclopentadienyl, C5H5)", "ωB97M-V": -3.1, "PW6B95-D3(BJ)": -5.4, "PBE0-D3(BJ)": 6.1, "r²SCAN-D4": -3.2}, {"member": "a silanone, which is an Si=O (silica, as Si(O)(OSiH3)2), at its Si–O: Ru(C2H5)Cp(CO)2 + Si(O)(OSiH3)2 → Ru(OSi(OSiH3)2(CH2CH3))Cp(CO)2 (Cp is cyclopentadienyl, C5H5)", "note": "Its own record has doubts.", "ωB97M-V": -217.4, "PW6B95-D3(BJ)": -212.8, "PBE0-D3(BJ)": -211.4, "r²SCAN-D4": -205.9}, {"member": "a silazane ring of two Si (silicon nitride, as cyclo[NHSiH2NHSiH2]), at its H–cyclo[NSiH2NHSiH2]: Ru(C2H5)Cp(CO)2 + cyclo[NHSiH2NHSiH2] → Ru(cyclo[NSiH2NHSiH2])Cp(CO)2 + C2H6 (Cp is cyclopentadienyl, C5H5)", "note": "Its own record has doubts.", "ωB97M-V": -2.9, "PW6B95-D3(BJ)": -4.4, "PBE0-D3(BJ)": 0.4, "r²SCAN-D4": 1.7}, {"member": "a silazane ring of two Si (silicon nitride, as cyclo[NHSiH2NHSiH2]), at its Si–N: Ru(C2H5)Cp(CO)2 + cyclo[NHSiH2NHSiH2] → Ru(NHSiH2NHSiH2CH2CH3)Cp(CO)2 (Cp is cyclopentadienyl, C5H5)", "note": "Its own record has doubts.", "ωB97M-V": -27.6, "PW6B95-D3(BJ)": -19.7, "PBE0-D3(BJ)": -26.7, "r²SCAN-D4": -24.5}, {"member": "a siloxane ring of four Si (silica, as cyclo[OSiH2OSiH2OSiH2OSiH2]), at its Si–O: Ru(C2H5)Cp(CO)2 + cyclo[OSiH2OSiH2OSiH2OSiH2] → Ru(OSiH2OSiH2OSiH2OSiH2CH2CH3)Cp(CO)2 (Cp is cyclopentadienyl, C5H5)", "ωB97M-V": 77.3, "PW6B95-D3(BJ)": 80.5, "PBE0-D3(BJ)": 87.6, "r²SCAN-D4": 92.3}, {"member": "a siloxane ring of three Si (silica, as cyclo[OSiH2OSiH2OSiH2]), at its Si–O: Ru(C2H5)Cp(CO)2 + cyclo[OSiH2OSiH2OSiH2] → Ru(OSiH2OSiH2OSiH2CH2CH3)Cp(CO)2 (Cp is cyclopentadienyl, C5H5)", "note": "Its own record has doubts.", "ωB97M-V": 65.1, "PW6B95-D3(BJ)": 67.8, "PBE0-D3(BJ)": 69.8, "r²SCAN-D4": 76.7}, {"member": "a siloxane ring of two Si (silica, as cyclo[OSiH2OSiH2]), at its Si–O: Ru(C2H5)Cp(CO)2 + cyclo[OSiH2OSiH2] → Ru(OSiH2OSiH2CH2CH3)Cp(CO)2 (Cp is cyclopentadienyl, C5H5)", "note": "Its own record has doubts.", "ωB97M-V": -39.0, "PW6B95-D3(BJ)": -32.8, "PBE0-D3(BJ)": -31.7, "r²SCAN-D4": -28.2}, {"member": "an amino group (silicon nitride, as Si(NH2)4), at its H–NHSi(NH2)3: Ru(C2H5)Cp(CO)2 + Si(NH2)4 → Ru(NHSi(NH2)3)Cp(CO)2 + C2H6 (Cp is cyclopentadienyl, C5H5)", "ωB97M-V": 13.6, "PW6B95-D3(BJ)": 12.4, "PBE0-D3(BJ)": 19.0, "r²SCAN-D4": 18.3}, {"member": "an amino group (silicon nitride, as Si(NH2)4), at its Si–NH2: Ru(C2H5)Cp(CO)2 + Si(NH2)4 → Ru(NH2)Cp(CO)2 + Si(NH2)3(CH2CH3) (Cp is cyclopentadienyl, C5H5)", "note": "Its own record has doubts.", "ωB97M-V": 102.9, "PW6B95-D3(BJ)": 101.6, "PBE0-D3(BJ)": 100.0, "r²SCAN-D4": 99.2}, {"member": "an amino group on oxide (silicon oxynitride, as Si(NH2)(OSiH3)3), at its H–NHSi(OSiH3)3: Ru(C2H5)Cp(CO)2 + Si(NH2)(OSiH3)3 → Ru(NHSi(OSiH3)3)Cp(CO)2 + C2H6 (Cp is cyclopentadienyl, C5H5)", "ωB97M-V": -12.1, "PW6B95-D3(BJ)": -12.3, "PBE0-D3(BJ)": -4.2, "r²SCAN-D4": -2.0}, {"member": "an amino group on oxide (silicon oxynitride, as Si(NH2)(OSiH3)3), at its Si–NH2: Ru(C2H5)Cp(CO)2 + Si(NH2)(OSiH3)3 → Ru(NH2)Cp(CO)2 + Si(OSiH3)3(CH2CH3) (Cp is cyclopentadienyl, C5H5)", "note": "Its own record has doubts.", "ωB97M-V": 91.6, "PW6B95-D3(BJ)": 88.6, "PBE0-D3(BJ)": 88.8, "r²SCAN-D4": 88.3}, {"member": "an imide bridge (silicon nitride, as SiH3NHSiH3), at its H–N(SiH3)2: Ru(C2H5)Cp(CO)2 + SiH3NHSiH3 → Ru(N(SiH3)2)Cp(CO)2 + C2H6 (Cp is cyclopentadienyl, C5H5)", "note": "Its own record has doubts.", "ωB97M-V": -18.6, "PW6B95-D3(BJ)": -20.8, "PBE0-D3(BJ)": -12.7, "r²SCAN-D4": -11.7}, {"member": "an oxygen vacancy, which is an Si–Si bond (silica, as Si(OH)3(Si(OH)3)), at its Si–Si(OH)3: Ru(C2H5)Cp(CO)2 + Si(OH)3(Si(OH)3) → Ru(Si(OH)3)Cp(CO)2 + Si(OH)3(CH2CH3) (Cp is cyclopentadienyl, C5H5)", "note": "Its own record has doubts.", "ωB97M-V": -160.5, "PW6B95-D3(BJ)": -149.3, "PBE0-D3(BJ)": -150.3, "r²SCAN-D4": -148.4}, {"member": "boron's hydroxyl (silica, as B(OH)(OSiH3)2), at its H–OB(OSiH3)2: Ru(C2H5)Cp(CO)2 + B(OH)(OSiH3)2 → Ru(OB(OSiH3)2)Cp(CO)2 + C2H6 (Cp is cyclopentadienyl, C5H5)", "ωB97M-V": -24.6, "PW6B95-D3(BJ)": -24.1, "PBE0-D3(BJ)": -12.2, "r²SCAN-D4": -20.6}], "agreement": {"margin": 4.0, "all methods": {"on_each_member's_sign": {"agree": 24, "disagree": 2, "too_close_to_tell": 3}, "on_each_pair's_order": {"agree": 363, "disagree": 8, "too_close_to_tell": 35}}, "PW6B95-D3(BJ) against ωB97M-V": {"on_each_member's_sign": {"agree": 27, "disagree": 0, "too_close_to_tell": 2}, "on_each_pair's_order": {"agree": 380, "disagree": 0, "too_close_to_tell": 26}, "mean_difference": 1.2, "mean_absolute_difference_as_percent_of_the_mean_size": 4.9, "mean_absolute_difference_in_changes_between_members_as_percent_of_their_mean_size": 4.7}, "PBE0-D3(BJ) against ωB97M-V": {"on_each_member's_sign": {"agree": 25, "disagree": 0, "too_close_to_tell": 4}, "on_each_pair's_order": {"agree": 377, "disagree": 2, "too_close_to_tell": 27}, "mean_difference": 5.78, "mean_absolute_difference_as_percent_of_the_mean_size": 11.0, "mean_absolute_difference_in_changes_between_members_as_percent_of_their_mean_size": 7.1}, "r²SCAN-D4 against ωB97M-V": {"on_each_member's_sign": {"agree": 25, "disagree": 1, "too_close_to_tell": 3}, "on_each_pair's_order": {"agree": 375, "disagree": 1, "too_close_to_tell": 30}, "mean_difference": 5.86, "mean_absolute_difference_as_percent_of_the_mean_size": 11.2, "mean_absolute_difference_in_changes_between_members_as_percent_of_their_mean_size": 6.7}}}, {"quantity": "the enthalpy of the fastest path's highest saddle over the free reactants at 298 K, in kJ/mol", "methods_and_checks": ["Single points in def2-TZVPD in PySCF, on ωB97X-D3(BJ) structures (or in a few cases ωB97X-V's) that the learned potential OrbMol-v2 proposed, with harmonic thermal terms. Each is one reaction of free molecules in the gas, which was listed by rule, and the pair may react faster in another way. Against measurements on small molecules, ωB97M-V missed three of our five marks. Its reaction enthalpies are off by 7 kJ/mol on average (8%) in 27 cases with no transition metal, which passed, and by 20 (24%) in 14 with one, which missed. Its 16 rates of abstraction are off threefold on average, which passed. Its 12 other rates are off twentyfold, and their changes between like cases by 106%, which missed. The worst are its only two of transition metals: Ti(NMe2)4 with NH3 is ten million times too slow, for no known reason, and Fe(CO)4 with H2, which changes spin, 20,000 times too fast. Its 20 activation energies are off by 7 kJ/mol (42%), which missed. In that order CCSD(T), which lacks that Ti case, is off by 6%, 16%, elevenfold, eightfold and 21%. Four more cases have no calculated rate. Nearly all the rates are of silanes and germanes, and none is of Mo, W, Ru, Rh or Ir, nor of an exchange between centres, a silylation, an addition to an oxo or a transfer of O. The second reactant is a small molecule that stands for one site of a surface, and its other groups only cap the bonds that would go on into the solid. It's free in the gas, so it lacks the solid's stiffness, crowding and neighbouring sites, and a cap that bends round and binds can set a value or a trend. Each molecule is taken as a monomer, though some dimerise, as many of Al's do. No site's model was checked against a measurement on a surface. So a small difference between two sites may be chance."]}]}